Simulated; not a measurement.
{"material": "Fd-3m NdPt₂(100) on I-42m Cu₂ZnGeS₄(001)", "family": "metals on semiconductors and insulators", "design": {"substrate": "Cu2ZnGeS4", "film": "NdPt2", "fit": 1}, "method": "One abrupt interface between two stoichiometric slabs in vacuum, at 0 K, with the film strained to the substrate. Indices are on the axes of each space group's standard setting. Each crystal was relaxed beforehand in r²SCAN+rVV10 in VASP. The learned potential PET-MAD ranked its faces and endings, and with D3 chose the arrangement, and but for magnetic metals and some other magnets set the film's thinning and inner displacements and each slab's far face, which DFT holds as they are. r²SCAN+rVV10 in our DFT code (PAW, 480 eV, dipole correction) relaxed up to 6 Å on each side of the interface, and the same atoms of each slab alone, for up to three pairs of endings. The values are those of the pair with the highest work of separation less the cost of its two cuts, which is the potential's less what the bare slabs gain in DFT. Band edges are those of the unstrained bulk crystals in HSE06, plus any spin–orbit shift from r²SCAN in VASP, lined up by the atoms' potentials in each slab's middle, and followed to the interface along any field there.", "check_against_measurements": {"summary": "The barriers were compared with published measurements on 249 pairs, whatever face was measured and with a pair's two barriers related by its measured gap, and were 0.45 eV off for electrons and 0.53 for holes (root mean square), with the largest misses on wide gaps. Their differences between two substrates under one metal beat predicting none, though for electrons only narrowly without the gaps of over 5 eV, but those between two metals on one substrate didn't: they were 0.44 eV off against 0.38, though 70% of those measured at 0.2 eV or more had the right sign. The works were compared with those of 62 pairs, mostly from liquid drops on ceramics or glass and then raised by 28% (the median by which the solid metals' calculated surface energies exceed their liquids' measured surface tensions), and were 0.76 J/m² too high on average, most of all on nitrides, SiC and diamond, and their differences were worse than predicting none (1.04 against 0.54 J/m²). The dipole is unchecked. Where two metals' barriers were calculated to differ by 0.65 eV or more, the measured difference was typically a third of that, so a ranking of metals is the calculation's, and may not hold in real contacts. The 25 electron barriers that were calculated at 0.6 eV or less, with 1.5 eV or more for holes, were 0.5 eV too low on average. About a fifth of the library was added after this comparison: most of its magnets, ordered alloys and semimetals, every crystal of over 24 atoms, and those with Pr, Nd or a noble gas. Eleven electron barriers with those metals, seven of them Cr's, were then 0.77 eV off, or 0.43 without Cr on BN, which was 2.2 eV too low. Three more were stopped unfinished.", "properties": {"electron barrier": {"bar": "missed, with an error in a change of substrate of 0.63 eV, against a bar of 0.40 and 1.31 for predicting no change", "least_change_taken_as_resolved": "0.65 eV"}, "hole barrier": {"bar": "missed, with an error in a change of substrate of 0.80 eV, against a bar of 0.40 and 1.71 for predicting no change", "least_change_taken_as_resolved": "0.8 eV"}}, "failed": {"a barrier's change between two metals on one substrate": "an error of 0.44 eV, against a bar of 0.40 and 0.38 for predicting no change", "work of separation": "an error in a change of 1.04 J/m², against a bar of 0.45 and 0.54 for predicting no change"}}, "warnings": ["The 4f electrons of Nd are held in the core, as for a trivalent atom, by pslibrary's PAW files with an added f projector that was set by agreement with VASP.", "Nothing tests how far the two crystals would react in time, or whether this interface could be grown. Other faces, endings or oxygen contents can give very different values."], "caution": "Some of these results are doubtful; see the notes after them.", "substrate": {"formula": "Cu2ZnGeS4", "space_group": "I-42m", "lattice_lengths_A": [5.262, 5.262, 10.58], "face": "(001)", "cells_in_the_ending": 1, "outer_planes_before_relaxing": "Cu, S₂ at 1.3 Å, ZnGe at 2.6 Å (the cut goes through a plane of Cu₂, and leaves it partly filled, with Cu)", "on_the_relaxed_bare_face": "each element's outermost atom lies at a depth of 0.0 Å for Cu, 0.3 Å for S, 1.6 Å for Zn and 1.7 Å for Ge", "hse06_gap_eV": 1.66, "r2scan_rvv10_gap_without_spin_orbit_coupling_eV": 0.8, "spin_orbit_coupling_included": true, "bare_ionisation_energy_eV": 5.42, "bare_electron_affinity_eV": 3.75}, "film": {"formula": "NdPt2", "space_group": "Fd-3m", "lattice_lengths_A": [7.74, 7.74, 7.74], "face": "(100)", "cells_in_the_ending": 1, "outer_planes_before_relaxing": "Nd, Pt₂ at 1.0 Å, Nd at 1.9 Å, Pt₂ at 2.9 Å", "on_the_relaxed_bare_face": "each element's outermost atom lies at a depth of 0.0 Å for Nd and 0.9 Å for Pt", "note": "The lattice lengths are the unstrained crystal's, and the bare levels the strained film's.", "bare_work_function_eV": 2.84}, "fit": "1 cell of NdPt₂(100) on 1 of Cu₂ZnGeS₄(001), with [01-1] along [100], in 27.7 Å² and 58 atoms; the film is strained by −3.9% and −3.9% in the plane and +5.0% along its normal", "values": {"electron_barrier_eV": 0.33, "hole_barrier_eV": 1.33, "work_of_separation_J_per_m2": 2.05, "shortest_distance_across_A": 2.48, "interface_dipole_eV": -1.25}, "standard_errors": {}, "definitions": {"electron_barrier_eV": "The substrate's conduction edge less the Fermi level.", "hole_barrier_eV": "The Fermi level less the substrate's valence edge.", "work_of_separation_J_per_m2": "The energy to part the interface into two relaxed slabs, with the film still strained.", "shortest_distance_across_A": "The shortest distance between an atom of the substrate and one of the film.", "interface_dipole_eV": "How far joining raises the film's levels against the substrate's, from where a common vacuum level puts them."}, "search": ["the learned potential PET-MAD, with D3's dispersion, relaxed 48 placings of 3 pairs of endings, and has a work of separation of 2.23 J/m² for this one", "Cu₂ZnGeS₄ ends, before relaxing and in one cell of its face, in Cu, S₂ at 1.3 Å, ZnGe at 2.6 Å (the cut goes through a plane of Cu₂, and leaves it partly filled, with Cu)", "NdPt₂ ends, before relaxing and in one cell of its face, in Nd, Pt₂ at 1.0 Å, Nd at 1.9 Å, Pt₂ at 2.9 Å", "the potential has no spin, and was given La in place of Nd"], "other_endings": ["in the same DFT with NdPt₂ ending in Pt, Nd at 1.0 Å, Pt₂ at 1.9 Å, Nd at 2.9 Å (the cut goes through a plane of Pt₂, and leaves it partly filled, with Pt), which ranks 0.09 J/m² behind: electron barrier 0.32 eV, hole barrier 1.34 eV, dipole −0.42 eV and work of separation 2.05 J/m², with a bare work function of 3.65 eV for NdPt₂ and Pt–S nearest across (its joined cell's furthest atom, of Cu, moved 1.63 Å; less sure, for a rearranged joined cell and the start of a reaction or of mixing)", "in the same DFT with NdPt₂ ending in Pt₂, Nd at 1.0 Å, Pt₂ at 1.9 Å, Nd at 2.9 Å, which ranks 0.66 J/m² behind: electron barrier 0.29 eV, hole barrier 1.37 eV, dipole +0.28 eV and work of separation 1.44 J/m², with a bare work function of 4.32 eV for NdPt₂ and Pt–Cu nearest across (its joined cell's furthest atom, of Nd, moved 1.19 Å)"], "bonding": "shortest distance across 2.48 Å (Pt–Cu, the film's atom first); contacts within 1.17 times their covalent radii and 0.7 Å of both atoms' shortest: Pt–Cu 7.2 per nm² at 2.48–2.58 Å, Nd–S 7.2 per nm² at 2.83–2.92 Å", "structure": {"cell_A": [[5.262, 0.0, 0.0], [0.0, 5.262, 0.0], [0.0, 0.0, 51.2]], "symbols": "Cu S S Zn Ge S S Cu Cu S S Zn Ge S S Cu Cu S S Zn Ge S S Cu Cu S S Zn Ge S S Cu Cu S S Zn Ge S S Cu Pt Pt Nd Pt Pt Nd Pt Pt Nd Pt Pt Nd Pt Pt Nd Pt Pt Nd", "substrate_atoms": 40, "positions_from_the_learned_potential_A": [[2.62, 0.0, 6.69], [1.22, 1.54, 6.95], [4.03, 3.74, 6.95], [5.26, 0.0, 8.29], [2.63, 2.63, 8.33], [1.36, 3.93, 9.68], [3.9, 1.35, 9.68], [0.0, 2.63, 10.96], [2.63, 0.0, 10.99], [3.99, 3.99, 12.28], [1.28, 1.28, 12.28], [2.63, 2.63, 13.63], [0.0, 0.0, 13.63], [3.99, 1.28, 14.97], [1.28, 3.99, 14.97], [2.63, 0.0, 16.27], [0.0, 2.63, 16.27], [1.36, 1.36, 17.57], [3.91, 3.91, 17.57], [0.0, 0.0, 18.92], [2.63, 2.63, 18.92], [1.36, 3.91, 20.26], [3.91, 1.36, 20.26], [0.0, 2.63, 21.56], [2.63, 0.0, 21.56], [3.99, 3.99, 22.86], [1.28, 1.28, 22.86], [2.63, 2.63, 24.21], [0.0, 0.0, 24.21], [3.99, 1.28, 25.55], [1.28, 3.99, 25.55], [2.63, 0.0, 26.85], [0.01, 2.63, 26.83], [1.34, 1.35, 28.16], [3.92, 3.9, 28.14], [0.0, 5.23, 29.49], [2.62, 2.66, 29.47], [1.43, 3.96, 30.87], [3.86, 1.32, 30.84], [2.81, 0.01, 32.35], [0.24, 3.12, 44.51], [0.25, 0.53, 44.5], [2.87, 1.82, 44.35], [1.58, 4.45, 42.53], [4.18, 4.44, 42.52], [0.25, 1.82, 41.74], [2.88, 0.5, 40.51], [2.88, 3.12, 40.51], [0.25, 4.44, 39.56], [4.2, 1.83, 38.48], [1.57, 1.8, 38.47], [2.88, 4.42, 37.47], [0.29, 3.07, 36.37], [0.2, 0.45, 36.49], [2.91, 1.78, 35.35], [1.59, 4.58, 34.44], [4.2, 4.37, 34.36], [0.31, 2.26, 32.95]], "relaxed_positions_A": [[2.62, 0.0, 6.69], [1.22, 1.54, 6.95], [4.03, 3.74, 6.95], [5.26, 0.0, 8.29], [2.63, 2.63, 8.33], [1.36, 3.93, 9.68], [3.9, 1.35, 9.68], [0.0, 2.63, 10.96], [2.63, 0.0, 10.99], [3.99, 3.99, 12.28], [1.28, 1.28, 12.28], [2.63, 2.63, 13.63], [0.0, 0.0, 13.63], [3.99, 1.28, 14.97], [1.28, 3.99, 14.97], [2.63, 0.0, 16.27], [0.0, 2.63, 16.27], [1.36, 1.36, 17.57], [3.91, 3.91, 17.57], [0.0, 0.0, 18.92], [2.63, 2.63, 18.92], [1.36, 3.91, 20.26], [3.91, 1.36, 20.26], [0.0, 2.63, 21.56], [2.63, 0.0, 21.56], [3.99, 3.99, 22.86], [1.28, 1.28, 22.86], [2.63, 2.63, 24.21], [0.0, 0.0, 24.21], [3.99, 1.28, 25.55], [1.28, 3.99, 25.55], [2.64, -0.0, 26.86], [0.01, 2.61, 26.86], [1.34, 1.32, 28.17], [3.93, 3.91, 28.15], [0.03, 5.2, 29.54], [2.62, 2.65, 29.51], [1.43, 3.96, 30.95], [3.92, 1.31, 30.87], [2.83, 0.12, 32.41], [0.22, 3.14, 44.36], [0.23, 0.55, 44.35], [2.85, 1.84, 44.2], [1.56, 4.47, 42.38], [4.16, 4.47, 42.37], [0.23, 1.84, 41.59], [2.86, 0.52, 40.36], [2.86, 3.14, 40.37], [0.23, 4.47, 39.41], [4.19, 1.88, 38.39], [1.56, 1.82, 38.37], [2.86, 4.45, 37.38], [0.31, 3.06, 36.28], [0.16, 0.44, 36.45], [2.9, 1.83, 35.34], [1.57, 4.62, 34.41], [4.17, 4.38, 34.37], [0.28, 2.22, 33.0]], "largest_force_eV_per_A": 0.022}, "notes_on_the_results": {"known_limit": "Against measurements of liquid metals on crystals with a gap, this method's works of separation did worse than predicting no change. They are those of ideal, clean faces, and can be many times the measured ones, above all on diamond, SiC and nitrides. Our DFT code often warns that a k-mesh, which is shifted off Γ, lacks the crystal's symmetry. For 107 bulk crystals with that warning, the HSE06 gaps were within 0.1 eV of VASP's. Its effect on the slabs is untested. ", "warnings": ["Cu₂ZnGeS₄'s bare levels, and so the dipole, are those of its partly filled plane, and may be far from a real surface's. So may the line-up, where the crystals hardly bond."]}, "run_times": ["structure search with the learned potential PET-MAD and D3 (58 atoms): 295 s on 16 vCPUs (AMD EPYC).", "r²SCAN+rVV10 potentials and edges of a bulk crystal in our DFT code (8 atoms): 7 s on 16 vCPUs (AMD EPYC).", "HSE06 band edges of a bulk crystal in our DFT code (8 atoms): 18 s on 16 vCPUs (AMD EPYC).", "r²SCAN+rVV10 relaxation of a slab in our DFT code, 7 runs (18 to 58 atoms): 37 to 171 s each on 16 vCPUs (AMD EPYC).", "r²SCAN+rVV10 single point of a slab in our DFT code, 7 runs (18 to 58 atoms): 22 to 127 s each on 16 vCPUs (AMD EPYC, Intel Xeon)."]}